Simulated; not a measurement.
{"series": "Adsorption of the fluoromethanes on chlorinated monoclinic HfO₂(-111), with 2.3 terminal Cl and 6.9 bridging Cl per nm²", "what_changes": "the number of F", "about": "These values are gathered from the members' own records, and the series may have further members that aren't given here. A pair of members is compared in the methods that have both. The methods disagree on it if two put it in opposite orders, each by more than any stated margin, and it's otherwise too close to tell if one is within that margin. Signs are counted likewise. A percentage is null where the mean size is within the margin. Agreement between methods doesn't show that they're right.", "quantities": [{"quantity": "adsorption energy, in eV", "methods_and_checks": ["Plane-wave PAW DFT, with one adsorbate in a periodic slab's cell. A learned potential proposed the poses, r²SCAN+rVV10 relaxed the best, and the other functionals took its lowest structure, which they relaxed again on metals and left as it was elsewhere, so another form may be lower in them. Each value is for the lowest structure found in which the adsorbate stays whole, counted from the clean slab and the free adsorbate, and is negative for binding. A member that reacted in every start, or in effect in its lowest structure, is missing. Reactions weren't searched for and no barrier was calculated, so a member with no remark on a lower product may be only metastable too. Members can also differ in their cell, as each one's coverage shows, and unlike surfaces in their slab's thickness and in how fully they're ended."], "members": [{"member": "CH4", "note": "0.8 per nm²; no bond to the surface; its class is unchecked against measurements", "r²SCAN+rVV10": -0.15, "rev-vdW-DF2": -0.14, "RPBE-D3": -0.17, "HSE06-D3": -0.19, "ωB97M-V": -0.18}, {"member": "CHF3", "note": "0.8 per nm²; no bond to the surface; its class is unchecked against measurements", "r²SCAN+rVV10": -0.26, "rev-vdW-DF2": -0.21, "RPBE-D3": -0.18, "HSE06-D3": -0.23, "ωB97M-V": -0.27}, {"member": "CF4", "note": "0.8 per nm²; no bond to the surface; its class is unchecked against measurements", "r²SCAN+rVV10": -0.21, "rev-vdW-DF2": -0.16, "RPBE-D3": -0.12, "HSE06-D3": -0.17, "ωB97M-V": -0.21}], "agreement": {"margin": 0.05, "all methods": {"on_each_member's_sign": {"agree": 3, "disagree": 0}, "on_each_pair's_order": {"agree": 0, "disagree": 0, "too_close_to_tell": 3}}, "rev-vdW-DF2 against r²SCAN+rVV10": {"on_each_member's_sign": {"agree": 3, "disagree": 0}, "on_each_pair's_order": {"agree": 1, "disagree": 0, "too_close_to_tell": 2}, "mean_difference": 0.0367, "mean_absolute_difference_as_percent_of_the_mean_size": 17.7, "mean_absolute_difference_in_changes_between_members_as_percent_of_their_mean_size": 36.4}, "RPBE-D3 against r²SCAN+rVV10": {"on_each_member's_sign": {"agree": 3, "disagree": 0}, "on_each_pair's_order": {"agree": 0, "disagree": 0, "too_close_to_tell": 3}, "mean_difference": 0.05, "mean_absolute_difference_as_percent_of_the_mean_size": 30.6, "mean_absolute_difference_in_changes_between_members_as_percent_of_their_mean_size": 100.0}, "HSE06-D3 against r²SCAN+rVV10": {"on_each_member's_sign": {"agree": 3, "disagree": 0}, "on_each_pair's_order": {"agree": 0, "disagree": 0, "too_close_to_tell": 3}, "mean_difference": 0.01, "mean_absolute_difference_as_percent_of_the_mean_size": 17.7, "mean_absolute_difference_in_changes_between_members_as_percent_of_their_mean_size": 72.7}, "ωB97M-V against r²SCAN+rVV10": {"on_each_member's_sign": {"agree": 3, "disagree": 0}, "on_each_pair's_order": {"agree": 1, "disagree": 0, "too_close_to_tell": 2}, "mean_difference": -0.0133, "mean_absolute_difference_as_percent_of_the_mean_size": 6.5, "mean_absolute_difference_in_changes_between_members_as_percent_of_their_mean_size": 27.3}}}]}